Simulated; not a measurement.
{"formula": "Nb4P3", "space_group": "Cmcm", "property": "Bader charges", "method": {"name": "r²SCAN, with Bader's analysis of the density", "program": "our DFT code", "known_error": "In our tests on over 100 crystals, our DFT code's and VASP's mean charges of an element differed by 0.01 e in the median, and by about 0.3 e at most, in perchlorates, where our DFT code's match a calculation with all the electrons."}, "notes": ["Sites are numbered by element in the order of the structure's list, and are given only where an element's atoms differ by 0.05 e or more.", "A Bader charge is not an oxidation state: in a salt it's usually smaller, and in an alloy it also counts how the atoms share the space.", "Our own script averages the atoms' charges, and gives any maximum of the density on a bond between two like atoms of a non-metal or metalloid to those atoms.", "Electrons between the atoms, as in an electride, count as an atom's unless the density has a maximum there."], "values": {"mean_charges_e": {"Nb": 1.09, "P": -1.46}, "charges_of_unlike_sites_e": {"Nb1": 0.69, "Nb2": 1.25, "Nb3": 1.27, "Nb4": 1.05, "Nb5": 1.09, "P1": -1.29, "P2": -1.28, "P3": -1.49, "P4": -1.6}, "mean_basin_volumes_Å3": {"Nb": 14.0, "P": 18.7}}, "structure": {"cell": {"a": 3.449, "b": 14.185, "c": 18.37}, "sites": [["Nb", "4a", 0, 0, 0], ["Nb", "4c", 0, 0.0589, 0.25], ["Nb", "8f", 0, 0.2623, 0.1611], ["Nb", "8f", 0, 0.3317, 0.5292], ["Nb", "8f", 0, 0.4658, 0.1215], ["P", "4c", 0, 0.4177, 0.25], ["P", "4c", 0, 0.6957, 0.25], ["P", "8f", 0, 0.0977, 0.1176], ["P", "8f", 0, 0.1575, 0.5762]], "relaxed_in": "r²SCAN", "starting_structure": "a guess, made by putting other elements into another crystal's structure, and relaxing or resizing it with learned potentials"}, "ground_state": {"method": "r²SCAN", "program": "our DFT code", "energy_above_hull_meV_per_atom": 22, "magnetic_order": "none"}, "run_times": {"this_property": ["Our DFT code, r²SCAN single point with Bader charges (28 atoms, 216 k-points): 63 s on 16 vCPUs (Intel Xeon)."]}}